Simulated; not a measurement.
{"property": "nucleation of a metal on a surface: a small cluster, flat against heaped", "metal": "Nb", "atoms": 4, "substrate": "bare Ge(100), with buckled dimers (p(2×2))", "series": ["Nb clusters on bare Ge(100), with buckled dimers (p(2×2)), by the number of atoms", "Clusters of 4 atoms on bare Ge(100), with buckled dimers (p(2×2)), by the metal", "Clusters of 4 Nb atoms, by the substrate"], "slab": "The slab was cut from the bulk crystal, with 7 atomic layers and an H-capped back. The lowest 2 layers and their H are held. Its cell has 72 atoms. The p(2×2) buckling stands in for the real face's closely related c(4×2).", "method": "Plane-wave PAW DFT, with a dipole correction, a 2×2 k-mesh shifted off Γ and 0.03 eV of Gaussian smearing, from which the energies are extrapolated to none. r²SCAN+rVV10 (cutoff 510 eV) chose the structures. PBEsol (510 eV) and rev-vdW-DF2 (510 eV) relaxed those again wherever they give a value, with no wider search. All are on r²SCAN+rVV10's lattice. HSE06+D3(BJ) (510 eV) gives single points on r²SCAN+rVV10's structures. In the DFT code each final energy had a search for lower electronic states with collinear spins, which doesn't try every magnetic order. There is no spin–orbit, zero-point or thermal term, and no vibrations were calculated. The free atom is in each method's lowest state, which needn't be the real atom's.", "search": "The learned potentials PET-MAD-S v1.6.0 and PET-OMat-S v1.0.0 (with D3) and a third one relaxed 450 random, grown and altered starts, and any that split or came within 4.3 Å of its periodic image was dropped. r²SCAN+rVV10 at 450 eV on a 1×1 k-mesh shifted off Γ began to relax 18 of their low structures, and went on with 3, of which 2 had the full settings. A potential also chose some of the relaxations' steps, but every structure here ends on DFT's own forces (at most 0.06 eV/Å, or 0.08 in the other relaxed methods).", "definitions": "A cluster is heaped if an atom sits on top of others, or stands over 1.2 Å above one and clearly further from the slab, so an upright one counts. Any other is called flat, and can be tilted, puckered or even three-dimensional. Either may be a saddle. One under which a bond of the slab has parted counts apart, as reacted. Reactions, alloying and defects weren't searched for. But for their difference, the energies are of the lower of flat and heaped, and a positive binding is a gain.", "known_errors": "This method missed our own marks against measurements. In r²SCAN+rVV10, dimers' binding on metals had a median error of 47% (0.09 eV; always guessing the measured median gives 34%), too strong in 6 of 14, with the right sign in 10 of 11 changes over 0.1 eV. Lone atoms' binding, nearly all on metals, had a median error of 26% (0.53 eV; always guessing the measured median gives 15%), too strong in 21 of 26, with the right sign in 48 of 62 changes over 0.1 eV. Whether the flat cluster of six is the lower gave the observed wetting in 50 of 59 pairs, and wrongly said 'wets' in 9 and 'does not wet' in 0, while guessing that metals alone are wetted gets 50. No nitride, silica or passivated face was among these. A search of twice the effort from another seed, on 25 random pairs of this sort, ended over 0.1 eV lower for 8 of 129 structures and as much higher for 1 (by at most 1.2 eV, or 11% of that one's binding against free atoms). It found 6 forms that the first hadn't, and missed 3. With a denser mesh (and a metal one layer thicker) or a wider sheet, the binding per atom of 12 clusters of four against free atoms moved by at most 0.09 eV (2%). Heaped less flat moved by at most 0.11 eV (10% of its mean size), but for one case whose new search missed the lowest heap, by 2.0 eV.", "doubts": ["Some of these results are doubtful; see the notes after them."], "note": "Its flat form's atoms differ in height by 1.6 Å, so that form isn't a level layer. Its heaped form reaches 1.1 Å deeper than the flat one, into the surface or a hollow of it, and so isn't a mound on top.", "energies_eV": {"heaped less flat, for the whole cluster (positive if flat is lower)": {"r²SCAN+rVV10": 1.47, "PBEsol": 0.84, "rev-vdW-DF2": 0.92, "HSE06+D3(BJ)": 1.38}, "binding per atom, against lone adatoms": {"r²SCAN+rVV10": 0.31, "PBEsol": 0.39, "rev-vdW-DF2": 0.43, "HSE06+D3(BJ)": 0.57}, "binding of the last atom, against a lone adatom": {"r²SCAN+rVV10": 1.21, "PBEsol": 1.01, "rev-vdW-DF2": 0.91}, "energy per atom over the bulk metal": {"r²SCAN+rVV10": 0.74, "PBEsol": 0.8, "rev-vdW-DF2": 0.79}, "binding per atom, against free atoms": {"r²SCAN+rVV10": 6.02, "PBEsol": 6.9, "rev-vdW-DF2": 6.55, "HSE06+D3(BJ)": 6.1}, "binding against two clusters, of 2 and 2 atoms": {"r²SCAN+rVV10": 2.32, "PBEsol": 2.18, "rev-vdW-DF2": 2.27, "HSE06+D3(BJ)": 2.71}}, "agreement_on_the_sign": {"heaped less flat, for the whole cluster (positive if flat is lower)": "all 4 methods agree", "binding per atom, against lone adatoms": "all 4 methods agree"}, "structures_in_r²SCAN+rVV10": {"surface_cell_ang": [[11.31, 0.0], [0.0, 11.31]], "flat": {"shape": "three-dimensional", "raised_atoms": 0, "distances_between_neighbours_ang": [2.62, 2.62, 2.62, 2.62, 2.77, 2.95], "each_atom's_nearest_in_the_slab_ang": ["Ge 2.60, Ge 2.60, Ge 2.66", "Ge 2.71, Ge 2.77, Ge 2.77, Ge 2.88, Ge 2.88", "Ge 2.60, Ge 2.60, Ge 2.66", "Ge 2.71, Ge 2.77, Ge 2.77, Ge 2.88, Ge 2.88"], "heights_over_the_clean_slab's_highest_atom_but_H_ang": [0.71, -0.95, 0.71, -0.95], "largest_move_of_a_slab_atom_but_H_ang": 0.97, "bader_charge_e": 2.6, "atoms'_Hirshfeld_moments_muB": [0.0, 0.0, 0.0, 0.0], "moment_of_the_cell_muB": 0.0, "highest_filled_and_lowest_empty_level_on_the_mesh_from_the_vacuum_eV": [-4.51, -3.99], "binding_within_the_cluster_lifted_off_and_frozen_eV": 11.08, "binding_of_that_frozen_cluster_to_the_slab_eV": 13.02, "distance_to_its_periodic_image_ang": 9.4, "atoms_from_its_middle_ang": ["Nb 1.04 -1.04 0.83", "Nb 0.98 0.98 -0.83", "Nb -1.04 1.04 0.83", "Nb -0.98 -0.98 -0.83"], "nearest_slab_atoms_ang": ["Ge -3.39 0.43 -0.11", "Ge 0.43 -3.39 -0.11", "Ge -0.43 3.39 -0.11", "Ge 3.39 -0.43 -0.11", "Ge -1.57 1.57 -1.73", "Ge 1.57 -1.57 -1.73", "Ge 0.00 0.00 -3.16", "Ge 2.85 2.85 -2.77", "Ge -2.85 -2.85 -2.77"]}, "heaped": {"shape": "planar", "raised_atoms": 1, "distances_between_neighbours_ang": [2.47, 2.62, 2.65, 3.22, 3.35], "each_atom's_nearest_in_the_slab_ang": ["Ge 2.80, Ge 2.81, Ge 2.99, Ge 3.00, Ge 3.02, Ge 3.05", "Ge 2.53, Ge 2.61, Ge 2.62, Ge 2.69, Ge 2.73", "Ge 2.65, Ge 2.65, Ge 2.66, Ge 2.73, Ge 2.73, Ge 2.85", "Ge 2.48, Ge 2.67, Ge 2.68, Ge 2.72, Ge 2.72"], "heights_over_the_clean_slab's_highest_atom_but_H_ang": [0.2, -2.05, -1.57, -0.38], "largest_move_of_a_slab_atom_but_H_ang": 1.3, "bader_charge_e": 3.16, "atoms'_Hirshfeld_moments_muB": [0.0, 0.0, 0.0, 0.0], "moment_of_the_cell_muB": 0.0, "highest_filled_and_lowest_empty_level_on_the_mesh_from_the_vacuum_eV": [-4.68, -4.33], "binding_within_the_cluster_lifted_off_and_frozen_eV": 8.5, "binding_of_that_frozen_cluster_to_the_slab_eV": 14.12, "distance_to_its_periodic_image_ang": 8.6, "atoms_from_its_middle_ang": ["Nb -0.46 -0.44 1.15", "Nb 0.51 0.49 -1.10", "Nb -1.84 -1.85 -0.62", "Nb 1.79 1.79 0.57"], "nearest_slab_atoms_ang": ["Ge 2.37 2.38 -1.77", "Ge -0.82 -0.79 -2.84", "Ge 0.85 -2.09 -0.99", "Ge -2.09 0.85 -1.00", "Ge -0.32 -3.46 0.82", "Ge -3.46 -0.31 0.82", "Ge 4.19 0.85 -0.14", "Ge 0.84 4.18 -0.16", "Ge 0.86 0.88 -3.74", "Ge 2.30 -0.87 0.80", "Ge -0.87 2.31 0.78", "Ge -3.65 -3.64 -1.91", "Ge -2.01 -4.92 -0.52", "Ge -4.92 -2.00 -0.51", "Ge -2.38 -2.37 -3.69"]}}, "states_in_HSE06+D3(BJ)": {"flat": {"moment_of_the_cell_muB": 0.0, "highest_filled_and_lowest_empty_level_on_the_mesh_from_the_vacuum_eV": [-4.56, -3.73]}, "heaped": {"moment_of_the_cell_muB": 0.0, "highest_filled_and_lowest_empty_level_on_the_mesh_from_the_vacuum_eV": [-4.7, -4.13]}, "clean slab": {"band_edges_from_the_vacuum_on_a_2x2_mesh_through_Gamma_eV": [-5.05, -4.41]}, "D3's_part_of_heaped_less_flat_which_can_jump_with_coordination_eV": -0.22}, "lone_adatom": {"binding_against_the_free_atom_eV": {"r²SCAN+rVV10": 5.71, "PBEsol": 6.51, "rev-vdW-DF2": 6.12, "HSE06+D3(BJ)": 5.53}, "in_r²SCAN+rVV10": {"each_atom's_nearest_in_the_slab_ang": ["Ge 2.49, Ge 2.51, Ge 2.55, Ge 2.55, Ge 2.55, Ge 2.55"], "heights_over_the_clean_slab's_highest_atom_but_H_ang": [-0.29], "largest_move_of_a_slab_atom_but_H_ang": 0.74, "bader_charge_e": 1.01, "atoms'_Hirshfeld_moments_muB": [0.0], "moment_of_the_cell_muB": 1.0, "highest_filled_and_lowest_empty_level_on_the_mesh_from_the_vacuum_eV": [-4.97, -4.35]}}, "free_atom's_unpaired_electrons": {"r²SCAN+rVV10": 5.0, "PBEsol": 5.0, "rev-vdW-DF2": 5.0, "HSE06+D3(BJ)": 5.0}, "bulk_metal_cohesive_energy_eV": {"r²SCAN+rVV10": 6.76, "PBEsol": 7.7, "rev-vdW-DF2": 7.34}, "clean_slab_in_r²SCAN+rVV10": {"band_edges_from_the_vacuum_on_a_2x2_mesh_through_Gamma_eV": [-4.95, -4.65]}, "other_runs": "Those of the lone adatom, the clean slab and the other references are in this pair's record of two atoms, and each smaller cluster's in its own.", "notes_on_the_results": {"doubts": ["Under the lone adatom, a slab atom over 4.5 Å away moved by 0.5 Å, so its energy may include a change of the surface itself.", "Under the flat cluster of 3, a slab atom over 4.5 Å away moved by 1.0 Å, so its energy may include a change of the surface itself.", "An atom of the flat cluster of 3 lies 1.5 Å below the slab's highest atom but H, and so in the surface or a hollow of it.", "Under the heaped cluster of 3, a slab atom over 4.5 Å away moved by 1.0 Å, so its energy may include a change of the surface itself.", "An atom of the heaped cluster of 3 lies 1.5 Å below the slab's highest atom but H, and so in the surface or a hollow of it.", "An atom of the flat cluster lies 0.9 Å below the slab's highest atom but H, and so in the surface or a hollow of it.", "Under the heaped cluster, a slab atom over 4.5 Å away moved by 0.9 Å, so its energy may include a change of the surface itself.", "An atom of the heaped cluster lies 2.0 Å below the slab's highest atom but H, and so in the surface or a hollow of it.", "The lone adatom is only metastable. A separate search found one that stretches or opens a bond of the surface, and is more strongly bound by 0.41 eV in r²SCAN+rVV10 (7% of its binding).", "With 2 Nb a reacted structure lies lower in r²SCAN+rVV10, so the intact ones that the energies use are only metastable.", "The program questioned the state or energy of the flat cluster of 3 in PBEsol (unconfirmed_state), the free atom in PBEsol (fractionally_occupied_shell) and the free atom in rev-vdW-DF2 (fractionally_occupied_shell)."]}, "run_times": ["relaxations with a learned potential, and not DFT, 5 runs (76 atoms): 1 to 22 s each on one shared H100.", "search for a cluster's structures on the learned potential PET-MAD-S v1.6.0 (76 atoms): 491 s on 8 vCPUs (AMD EPYC).", "search for a cluster's structures on the learned potential PET-OMat-S v1.0.0 (76 atoms): 438 s on 8 vCPUs (AMD EPYC).", "r²SCAN+rVV10 points of a first look at a cluster, in the DFT code, 11 runs (76 atoms): 14 to 22 s each on one H100.", "r²SCAN+rVV10 points of a first look at a cluster (first steps chosen on PET-MAD-S v1.6.0, corrected to them), in the DFT code, 3 runs (76 atoms): 25 to 45 s each on one H100.", "r²SCAN+rVV10 points of a first look at a cluster (first steps chosen on PET-OMat-S v1.0.0, corrected to them), in the DFT code, 4 runs (76 atoms): 20 to 25 s each on one H100.", "r²SCAN+rVV10 points that relax a cluster (first steps chosen on PET-OMat-S v1.0.0, corrected to them), in the DFT code, 2 runs (76 atoms): 17 to 20 s each on one H100.", "r²SCAN+rVV10 points that relax a cluster (first steps chosen on PET-MAD-S v1.6.0, corrected to them), in the DFT code (76 atoms): 24 s on one H100.", "r²SCAN+rVV10 points that relax a cluster, with the search for lower states (first steps chosen on PET-OMat-S v1.0.0, corrected to them), in the DFT code, 2 runs (76 atoms): 35 to 38 s each on one H100.", "PBEsol points that relax a cluster, with the search for lower states (first steps chosen on PET-OMat-S v1.0.0, corrected to them), in the DFT code, 2 runs (76 atoms): 25 to 26 s each on one H100.", "rev-vdW-DF2 points that relax a cluster, with the search for lower states (first steps chosen on PET-OMat-S v1.0.0, corrected to them), in the DFT code, 2 runs (76 atoms): 28 to 29 s each on one H100.", "HSE06+D3(BJ) single point of a cluster on its slab, with the search for lower states, in the DFT code, 2 runs (76 atoms): 64 to 68 s each on one H100.", "r²SCAN+rVV10 single points of a cluster lifted off its slab, with the search for lower states, in the DFT code, 2 runs (4 atoms): 13 to 19 s each on one H100."]}